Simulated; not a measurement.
{"material": "R-3m RbLuSe₂(0001) on F-43m AlAs(111)A", "family": "junctions of semiconductors and insulators", "design": {"substrate": "AlAs", "film": "RbLuSe2", "fit": 1}, "method": "One abrupt interface between two stoichiometric slabs in vacuum, at 0 K, with the film strained to the substrate. Indices are on the axes of each space group's standard setting. Each crystal was relaxed beforehand in r²SCAN+rVV10 in VASP. The learned potential PET-MAD ranked its faces and endings, and with D3 chose the arrangement, and but for magnetic metals and some other magnets set the film's thinning and inner displacements and each slab's far face, which DFT holds as they are. r²SCAN+rVV10 in our DFT code (PAW, 480 eV, dipole correction) relaxed up to 6 Å on each side of the interface, and the same atoms of each slab alone, for up to three pairs of endings. The values are those of the pair with the highest work of separation less the cost of its two cuts, which is the potential's less what the bare slabs gain in DFT. Band edges are those of the unstrained bulk crystals in HSE06, plus any spin–orbit shift from r²SCAN in VASP, lined up by the atoms' potentials in each slab's middle, and followed to the interface along any field there.", "check_against_measurements": {"summary": "The valence offsets were compared with published measurements on 103 pairs, whatever face was measured, and the conduction offsets on 40, many of them derived from measured gaps. They were 0.91 and 0.93 eV off (root mean square). Half of the valence offsets were within 0.38 eV, but 19 missed by over 1 eV, and the worst by 3.9 eV. Sorted afterwards, those with a face that is said to be made neutral by a partly filled plane, or with a warning of a field, did no better than predicting no change, and those with a gap of over 6 eV were about 1.2 eV off. The work and the dipole are unchecked. About a fifth of the library was added after this comparison: most of its magnets, ordered alloys and semimetals, every crystal of over 24 atoms, and those with Pr, Nd or a noble gas.", "properties": {"valence offset": {"bar": "missed, with a mean error in a change of 0.92 eV, against a bar of 0.35 and 1.76 for predicting no change", "least_change_taken_as_resolved": "0.95 eV"}, "conduction offset": {"bar": "missed, with a mean error in a change of 0.70 eV, against a bar of 0.35 and 1.42 for predicting no change", "least_change_taken_as_resolved": "0.95 eV"}}}, "known_limit": "Where our DFT code holds a lanthanide's 4f shell in the core, it uses pslibrary's PAW files with an added f projector. That projector was set by agreement with VASP, so a repeat in VASP isn't wholly independent. Our DFT code often warns that a k-mesh, which is shifted off Γ, lacks the crystal's symmetry. For 107 bulk crystals with that warning, the HSE06 gaps were within 0.1 eV of VASP's. Its effect on the slabs is untested.", "warnings": ["The 4f electrons of Lu are held in the core, as for a trivalent atom, by pslibrary's PAW files with an added f projector that was set by agreement with VASP.", "Nothing tests how far the two crystals would react in time, or whether this interface could be grown. Other faces, endings or oxygen contents can give very different values."], "caution": "Some of these results are doubtful; see the notes after them.", "substrate": {"formula": "AlAs", "space_group": "F-43m", "lattice_lengths_A": [5.667, 5.667, 5.667], "face": "(111)A", "cells_in_the_ending": 4, "outer_planes_before_relaxing": "Al₃, As₄ at 0.8 Å", "on_the_relaxed_bare_face": "each element's outermost atom lies at a depth of 0.0 Å for Al and 0.0 Å for As", "hse06_gap_eV": 1.98, "r2scan_rvv10_gap_without_spin_orbit_coupling_eV": 1.76, "spin_orbit_coupling_included": true, "bare_ionisation_energy_eV": 5.02, "bare_electron_affinity_eV": 3.04}, "film": {"formula": "RbLuSe2", "space_group": "R-3m", "lattice_lengths_A": [4.111, 4.111, 23.668], "face": "(0001)", "cells_in_the_ending": 2, "outer_planes_before_relaxing": "Rb, Se₂ at 2.4 Å", "on_the_relaxed_bare_face": "each element's outermost atom lies at a depth of 0.0 Å for Rb, 2.1 Å for Se and 3.6 Å for Lu", "note": "The lattice lengths are the unstrained crystal's, and the bare levels the strained film's.", "hse06_gap_eV": 2.65, "r2scan_rvv10_gap_without_spin_orbit_coupling_eV": 2.34, "spin_orbit_coupling_included": true, "bare_ionisation_energy_eV": 1.38, "bare_electron_affinity_eV": -1.27}, "fit": "4 cells of RbLuSe₂(0001) on 4 of AlAs(111)A, with [11-20] along [10-1], in 55.6 Å² and 104 atoms; the film is strained by −2.5% and −2.5% in the plane and +1.7% along its normal", "values": {"valence_offset_eV": 1.47, "conduction_offset_eV": 2.14, "work_of_separation_J_per_m2": 0.33, "shortest_distance_across_A": 3.55, "interface_dipole_eV": -2.17, "alignment": "staggered (type II), with the lower conduction edge in AlAs and the higher valence edge in RbLuSe₂"}, "standard_errors": {}, "definitions": {"valence_offset_eV": "The film's valence edge less the substrate's.", "conduction_offset_eV": "The film's conduction edge less the substrate's.", "work_of_separation_J_per_m2": "The energy to part the interface into two relaxed slabs, with the film still strained.", "shortest_distance_across_A": "The shortest distance between an atom of the substrate and one of the film.", "interface_dipole_eV": "How far joining raises the film's levels against the substrate's, from where a common vacuum level puts them."}, "search": ["the learned potential PET-MAD, with D3's dispersion, relaxed 32 placings of 2 pairs of endings, and has a work of separation of 0.53 J/m² for this one", "AlAs(111)A is made neutral by a partly filled outer plane, and ends, before relaxing and in 4 cells of its face, in Al₃, As₄ at 0.8 Å", "RbLuSe₂(0001) is made neutral by a partly filled outer plane, and ends, before relaxing and in 2 cells of its face, in Rb, Se₂ at 2.4 Å"], "other_endings": ["in the same DFT with AlAs ending in As, Al₄ at 2.5 Å, which ranks 0.21 J/m² behind: valence offset +1.88 eV, conduction offset +2.55 eV, dipole −2.78 eV and work of separation 0.28 J/m², with a bare ionisation energy of 6.04 eV for AlAs and Rb–As nearest across (its joined cell's furthest atom, of As, moved 2.41 Å; less sure, for a field in a slab, next to no gap in the joined cell, states deep in a bare slab's gap, a rearranged joined cell and a rearranged bare slab)"], "bonding": "shortest distance across 3.55 Å (Rb–As, the film's atom first); contacts within 1.17 times their covalent radii and 0.7 Å of both atoms' shortest: Rb–As 10.8 per nm² at 3.55–3.91 Å, Rb–Al 7.2 per nm² at 3.87–3.99 Å", "structure": {"cell_A": [[8.015, 0.0, 0.0], [4.007, 6.941, 0.0], [0.0, 0.0, 60.48]], "symbols": "Al As As As As Al Al Al Al As As As As Al Al Al Al As As As As Al Al Al Al As As As As Al Al Al Al As As As As Al Al Al Al As As As As Al Al Al Al As As As As Al Al Al Rb Se Se Lu Lu Se Se Rb Rb Se Se Lu Lu Se Se Rb Rb Se Se Lu Lu Se Se Rb Rb Se Se Lu Lu Se Se Rb Rb Se Se Lu Lu Se Se Rb Rb Se Se Lu Lu Se Se Rb", "substrate_atoms": 56, "positions_from_the_learned_potential_A": [[8.01, 4.64, 6.71], [4.01, 2.32, 7.47], [6.1, 5.73, 7.71], [8.01, 2.43, 7.7], [9.92, 5.73, 7.7], [8.01, 0.01, 8.21], [2.15, 3.39, 8.59], [4.01, 0.18, 8.59], [5.86, 3.38, 8.59], [6.01, 3.47, 11.01], [4.01, 0.01, 11.02], [2.01, 3.47, 11.01], [0.0, 0.0, 10.78], [2.0, 1.16, 11.76], [4.01, 4.63, 11.76], [6.01, 1.16, 11.76], [8.01, 4.63, 11.76], [8.01, 4.63, 14.22], [6.01, 1.16, 14.22], [4.01, 4.63, 14.22], [2.0, 1.16, 14.22], [4.01, 2.31, 15.04], [6.01, 5.78, 15.04], [8.01, 2.31, 15.04], [10.02, 5.78, 15.04], [10.02, 5.78, 17.49], [8.01, 2.31, 17.49], [6.01, 5.78, 17.49], [4.01, 2.31, 17.49], [6.01, 3.47, 18.31], [4.01, 0.0, 18.31], [2.0, 3.47, 18.31], [8.01, 0.0, 18.31], [0.0, 0.0, 20.76], [2.0, 3.47, 20.76], [4.01, 0.0, 20.76], [6.01, 3.47, 20.76], [8.01, 4.63, 21.58], [6.01, 1.16, 21.58], [4.01, 4.63, 21.58], [2.0, 1.16, 21.58], [1.99, 1.15, 24.04], [4.01, 4.62, 24.03], [6.02, 1.15, 24.04], [8.01, 4.62, 24.07], [10.04, 5.78, 24.87], [8.02, 2.3, 24.9], [5.99, 5.78, 24.87], [4.01, 2.31, 24.79], [4.01, 2.28, 27.34], [5.78, 5.91, 27.36], [8.02, 2.08, 27.41], [10.26, 5.9, 27.36], [9.89, 3.56, 27.39], [8.02, 6.69, 27.22], [6.15, 3.56, 27.39], [2.02, 0.91, 53.77], [6.03, 5.52, 51.62], [8.03, 2.11, 51.61], [2.02, 3.25, 50.03], [4.02, 6.69, 50.05], [2.02, 0.92, 48.46], [4.02, 4.39, 48.45], [8.03, 2.08, 46.06], [6.03, 5.55, 46.06], [4.02, 6.7, 43.61], [2.02, 3.23, 43.61], [4.02, 4.39, 42.05], [2.02, 0.92, 42.05], [8.03, 2.08, 40.48], [6.03, 5.55, 40.48], [2.02, 3.23, 38.04], [4.02, 6.7, 38.04], [2.02, 0.92, 35.69], [4.02, 4.39, 35.7], [6.03, 5.53, 34.09], [8.03, 2.09, 34.07], [2.02, 3.26, 32.52], [4.02, 6.68, 32.58], [1.96, 0.88, 30.3], [6.03, 0.91, 53.77], [10.03, 5.52, 51.62], [4.02, 2.11, 51.61], [6.02, 3.25, 50.03], [8.03, 6.69, 50.05], [6.03, 0.92, 48.46], [8.03, 4.39, 48.45], [4.02, 2.08, 46.06], [10.03, 5.55, 46.06], [8.03, 6.7, 43.61], [6.03, 3.23, 43.61], [8.03, 4.39, 42.05], [6.03, 0.92, 42.05], [4.02, 2.08, 40.48], [10.03, 5.55, 40.48], [6.03, 3.23, 38.04], [8.03, 6.7, 38.04], [6.02, 0.92, 35.69], [8.03, 4.39, 35.71], [10.03, 5.53, 34.09], [4.02, 2.09, 34.06], [6.03, 3.26, 32.52], [8.03, 6.68, 32.56], [6.07, 0.88, 30.3]], "relaxed_positions_A": [[8.01, 4.64, 6.71], [4.01, 2.32, 7.47], [6.1, 5.73, 7.71], [8.01, 2.43, 7.7], [9.92, 5.73, 7.7], [8.01, 0.01, 8.21], [2.15, 3.39, 8.59], [4.01, 0.18, 8.59], [5.86, 3.38, 8.59], [6.01, 3.47, 11.01], [4.01, 0.01, 11.02], [2.01, 3.47, 11.01], [0.0, 0.0, 10.78], [2.0, 1.16, 11.76], [4.01, 4.63, 11.76], [6.01, 1.16, 11.76], [8.01, 4.63, 11.76], [8.01, 4.63, 14.22], [6.01, 1.16, 14.22], [4.01, 4.63, 14.22], [2.0, 1.16, 14.22], [4.01, 2.31, 15.04], [6.01, 5.78, 15.04], [8.01, 2.31, 15.04], [10.02, 5.78, 15.04], [10.02, 5.78, 17.49], [8.01, 2.31, 17.49], [6.01, 5.78, 17.49], [4.01, 2.31, 17.49], [6.01, 3.47, 18.31], [4.01, 0.0, 18.31], [2.0, 3.47, 18.31], [8.01, 0.0, 18.31], [0.0, 0.0, 20.76], [2.0, 3.47, 20.76], [4.01, 0.0, 20.76], [6.01, 3.47, 20.76], [8.01, 4.63, 21.58], [6.01, 1.16, 21.58], [4.01, 4.63, 21.58], [2.0, 1.16, 21.58], [2.0, 1.15, 24.04], [4.01, 4.62, 24.03], [6.03, 1.16, 24.04], [8.02, 4.63, 24.05], [10.04, 5.79, 24.88], [8.02, 2.31, 24.91], [6.01, 5.78, 24.89], [4.02, 2.3, 24.83], [4.01, 2.3, 27.36], [5.78, 5.92, 27.36], [8.02, 2.1, 27.4], [10.29, 5.94, 27.35], [9.9, 3.6, 27.47], [8.03, 6.74, 27.26], [6.15, 3.58, 27.45], [2.02, 0.9, 53.84], [6.03, 5.52, 51.69], [8.03, 2.1, 51.68], [2.02, 3.25, 50.1], [4.02, 6.68, 50.12], [2.02, 0.92, 48.53], [4.02, 4.39, 48.52], [8.03, 2.07, 46.13], [6.03, 5.54, 46.13], [4.02, 6.7, 43.68], [2.02, 3.23, 43.68], [4.02, 4.39, 42.12], [2.02, 0.92, 42.12], [8.03, 2.07, 40.55], [6.03, 5.54, 40.55], [2.02, 3.23, 38.11], [4.02, 6.7, 38.11], [2.02, 0.92, 35.66], [4.02, 4.38, 35.68], [6.03, 5.52, 34.11], [8.03, 2.09, 34.09], [2.01, 3.25, 32.52], [4.02, 6.66, 32.59], [1.96, 0.86, 30.36], [6.03, 0.9, 53.84], [10.03, 5.52, 51.69], [4.02, 2.1, 51.68], [6.02, 3.25, 50.1], [8.03, 6.68, 50.12], [6.02, 0.92, 48.53], [8.03, 4.39, 48.52], [4.02, 2.07, 46.13], [10.03, 5.54, 46.13], [8.03, 6.7, 43.68], [6.03, 3.23, 43.68], [8.03, 4.39, 42.12], [6.03, 0.92, 42.12], [4.02, 2.07, 40.55], [10.03, 5.54, 40.55], [6.03, 3.23, 38.11], [8.03, 6.7, 38.11], [6.02, 0.92, 35.66], [8.03, 4.38, 35.68], [10.03, 5.52, 34.11], [4.02, 2.09, 34.07], [6.03, 3.26, 32.52], [8.02, 6.67, 32.55], [6.07, 0.87, 30.36]], "largest_force_eV_per_A": 0.026}, "notes_on_the_results": {"warnings": ["The slab of AlAs carries a field, by which its levels are put 0.25 eV lower at the interface than in its middle. The values are less sure for that.", "AlAs's bare levels, and so the dipole, are those of its partly filled plane, and may be far from a real surface's. So may the line-up, where the crystals hardly bond.", "In the slab of RbLuSe₂, the elements' potentials have shifted from the bulk's by amounts that differ by 0.34 eV, and their mean places its edges.", "Alone, the slab of RbLuSe₂ has states deep in its gap, as a face that isn't fully reconstructed does. Its bare levels, the dipole and the work may therefore be far from a real surface's, and so may the line-up where the crystals hardly bond.", "The joined cell has next to no gap in r²SCAN, so the offsets depend on how the states there are filled."]}, "run_times": ["structure search with the learned potential PET-MAD and D3 (104 atoms): 282 s on 16 vCPUs (AMD EPYC).", "r²SCAN+rVV10 potentials and edges of a bulk crystal in our DFT code (2 atoms): 4 s on 16 vCPUs (AMD EPYC).", "HSE06 band edges of a bulk crystal in our DFT code (2 atoms): 6 s on 16 vCPUs (AMD EPYC).", "r²SCAN+rVV10 potentials and edges of a bulk crystal in our DFT code (4 atoms): 6 s on 16 vCPUs (AMD EPYC).", "HSE06 band edges of a bulk crystal in our DFT code (4 atoms): 39 s on 16 vCPUs (AMD EPYC).", "r²SCAN+rVV10 relaxation of a slab in our DFT code, 3 runs (48 to 104 atoms): 124 to 2,170 s each on 16 vCPUs (AMD EPYC).", "r²SCAN+rVV10 single point of a slab in our DFT code, 3 runs (48 to 104 atoms): 122 to 1,830 s each on 16 vCPUs (AMD EPYC, Intel Xeon).", "r²SCAN+rVV10 relaxation of a slab in our DFT code, 2 runs (56 atoms): 31 to 42 s each on 16 vCPUs (AMD EPYC).", "r²SCAN+rVV10 single point of a slab in our DFT code, 2 runs (56 atoms): 40 to 48 s each on 16 vCPUs (AMD EPYC, Intel Xeon)."]}